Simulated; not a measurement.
{"material": "Pnma Sr₂Sn(001) on R-3m Ba₃As₂O₈(01-12)", "family": "junctions of semiconductors and insulators", "design": {"substrate": "Ba3As2O8", "film": "Sr2Sn", "fit": 1}, "method": "One abrupt interface between two stoichiometric slabs in vacuum, at 0 K, with the film strained to the substrate. Indices are on the axes of each space group's standard setting. Each crystal was relaxed beforehand in r²SCAN+rVV10 in VASP. The learned potential PET-MAD ranked its faces and endings, and with D3 chose the arrangement, and but for magnetic metals and some other magnets set the film's thinning and inner displacements and each slab's far face, which DFT holds as they are. r²SCAN+rVV10 in our DFT code (PAW, 480 eV, dipole correction) relaxed up to 6 Å on each side of the interface, and the same atoms of each slab alone, for up to three pairs of endings. The values are those of the pair with the highest work of separation less the cost of its two cuts, which is the potential's less what the bare slabs gain in DFT. Band edges are those of the unstrained bulk crystals in HSE06, plus any spin–orbit shift from r²SCAN in VASP, lined up by the atoms' potentials in each slab's middle, and followed to the interface along any field there.", "check_against_measurements": {"summary": "The valence offsets were compared with published measurements on 103 pairs, whatever face was measured, and the conduction offsets on 40, many of them derived from measured gaps. They were 0.91 and 0.93 eV off (root mean square). Half of the valence offsets were within 0.38 eV, but 19 missed by over 1 eV, and the worst by 3.9 eV. Sorted afterwards, those with a face that is said to be made neutral by a partly filled plane, or with a warning of a field, did no better than predicting no change, and those with a gap of over 6 eV were about 1.2 eV off. The work and the dipole are unchecked. About a fifth of the library was added after this comparison: most of its magnets, ordered alloys and semimetals, every crystal of over 24 atoms, and those with Pr, Nd or a noble gas.", "properties": {"valence offset": {"bar": "missed, with a mean error in a change of 0.92 eV, against a bar of 0.35 and 1.76 for predicting no change", "least_change_taken_as_resolved": "0.95 eV"}, "conduction offset": {"bar": "missed, with a mean error in a change of 0.70 eV, against a bar of 0.35 and 1.42 for predicting no change", "least_change_taken_as_resolved": "0.95 eV"}}}, "known_limit": "Our DFT code often warns that a k-mesh, which is shifted off Γ, lacks the crystal's symmetry. For 107 bulk crystals with that warning, the HSE06 gaps were within 0.1 eV of VASP's. Its effect on the slabs is untested.", "warnings": ["Nothing tests how far the two crystals would react in time, or whether this interface could be grown. Other faces, endings or oxygen contents can give very different values."], "caution": "Some of these results are doubtful; see the notes after them.", "substrate": {"formula": "Ba3As2O8", "space_group": "R-3m", "lattice_lengths_A": [5.752, 5.752, 21.204], "face": "(01-12)", "cells_in_the_ending": 1, "outer_planes_before_relaxing": "BaO, O at 0.5 Å, As at 1.2 Å, BaO₄ at 2.0 Å", "on_the_relaxed_bare_face": "each element's outermost atom lies at a depth of 0.0 Å for O, 0.5 Å for Ba and 1.2 Å for As", "hse06_gap_eV": 6.27, "r2scan_rvv10_gap_without_spin_orbit_coupling_eV": 5.1, "spin_orbit_coupling_included": true, "bare_ionisation_energy_eV": 6.98, "bare_electron_affinity_eV": 0.71}, "film": {"formula": "Sr2Sn", "space_group": "Pnma", "lattice_lengths_A": [8.388, 5.35, 10.078], "face": "(001)", "cells_in_the_ending": 1, "outer_planes_before_relaxing": "Sr, Sn at 0.7 Å, Sr at 1.1 Å, Sr at 2.6 Å", "on_the_relaxed_bare_face": "each element's outermost atom lies at a depth of 0.0 Å for Sr and 0.8 Å for Sn", "note": "The lattice lengths are the unstrained crystal's, and the bare levels the strained film's.", "hse06_gap_eV": 0.53, "r2scan_rvv10_gap_without_spin_orbit_coupling_eV": 0.47, "spin_orbit_coupling_included": true, "bare_ionisation_energy_eV": 2.68, "bare_electron_affinity_eV": 2.15}, "fit": "3 cells of Sr₂Sn(001) on 3 of Ba₃As₂O₈(01-12), with [1-10] along [20-2-1], in 134.8 Å² and 246 atoms; the film is strained by +3.9% and −3.7% in the plane and −0.2% along its normal", "values": {"valence_offset_eV": 5.33, "conduction_offset_eV": -0.41, "work_of_separation_J_per_m2": 0.79, "shortest_distance_across_A": 2.45, "interface_dipole_eV": 1.03, "alignment": "straddling (type I), with the lower conduction edge in Sr₂Sn and the higher valence edge in Sr₂Sn"}, "standard_errors": {}, "definitions": {"valence_offset_eV": "The film's valence edge less the substrate's.", "conduction_offset_eV": "The film's conduction edge less the substrate's.", "work_of_separation_J_per_m2": "The energy to part the interface into two relaxed slabs, with the film still strained.", "shortest_distance_across_A": "The shortest distance between an atom of the substrate and one of the film.", "interface_dipole_eV": "How far joining raises the film's levels against the substrate's, from where a common vacuum level puts them."}, "search": ["the learned potential PET-MAD, with D3's dispersion, relaxed 32 placings, and has a work of separation of 1.00 J/m² for this one", "Ba₃As₂O₈ ends, before relaxing and in one cell of its face, in BaO, O at 0.5 Å, As at 1.2 Å, BaO₄ at 2.0 Å", "Sr₂Sn ends, before relaxing and in one cell of its face, in Sr, Sn at 0.7 Å, Sr at 1.1 Å, Sr at 2.6 Å"], "other_endings": [], "bonding": "shortest distance across 2.45 Å (Sr–O, the film's atom first); contacts within 1.17 times their covalent radii and 0.7 Å of both atoms' shortest: Sr–O 8.2 per nm² at 2.45–3.03 Å, Sn–Ba 2.2 per nm² at 3.24–3.71 Å, Sr–Ba 0.7 per nm² at 4.08 Å", "structure": {"cell_A": [[5.752, 7.809, 0.0], [-11.504, 7.809, 0.0], [0.0, 0.0, 56.0]], "symbols": "O Ba O As O O Ba O O As O Ba O O Ba O As O O Ba O O As O Ba O O Ba O As O O Ba O O As O Ba O O Ba O As O O Ba O O As O Ba O O Ba O As O O Ba O O As O Ba O O Ba O As O O Ba O O As O Ba O O Ba O As O O Ba O O As O Ba O O Ba O As O O Ba O O As O Ba O O Ba O As O O Ba O O As O Ba O O Ba O As O O Ba O O As O Ba O O Ba O As O O Ba O O As O Ba O O Ba O As O O Ba O O As O Ba O Sr Sn Sr Sr Sn Sr Sr Sn Sr Sr Sn Sr Sr Sn Sr Sr Sn Sr Sr Sn Sr Sr Sn Sr Sr Sn Sr Sr Sn Sr Sr Sn Sr Sr Sn Sr Sr Sn Sr Sr Sn Sr Sr Sn Sr Sr Sn Sr Sr Sn Sr Sr Sn Sr Sr Sn Sr Sr Sn Sr Sr Sn Sr Sr Sn Sr Sr Sn Sr Sr Sn Sr Sr Sn Sr Sr Sn Sr Sr Sn Sr Sr Sn Sr Sr Sn Sr Sr Sn Sr", "substrate_atoms": 156, "positions_from_the_learned_potential_A": [[-5.76, 13.85, 6.54], [-2.88, 13.16, 7.06], [-5.76, 8.82, 7.32], [-5.76, 15.02, 7.76], [-4.3, 11.59, 8.62], [-1.45, 11.59, 8.62], [-2.87, 9.29, 8.78], [-7.16, 6.94, 8.74], [-10.1, 6.94, 8.73], [-5.75, 11.4, 9.49], [0.0, 9.89, 10.26], [-2.87, 13.13, 10.6], [-5.75, 12.6, 10.71], [-2.88, 8.07, 11.15], [-5.75, 15.33, 11.29], [-2.88, 10.78, 11.64], [-2.88, 9.26, 12.37], [-7.24, 5.88, 13.07], [-4.26, 13.69, 13.07], [-5.75, 11.38, 13.2], [-4.26, 9.08, 13.34], [-1.49, 9.08, 13.34], [-2.88, 13.5, 14.04], [-2.88, 11.97, 14.76], [-5.75, 15.25, 15.06], [-8.63, 6.9, 15.25], [-5.75, 10.17, 15.67], [-2.88, 9.63, 15.86], [-5.75, 12.91, 16.15], [-5.75, 11.38, 16.87], [-4.36, 8.0, 17.58], [-1.39, 8.0, 17.58], [-2.88, 13.5, 17.71], [-1.39, 11.2, 17.85], [-4.36, 11.2, 17.85], [-5.75, 7.81, 18.55], [-5.75, 6.32, 19.35], [-2.91, 9.54, 19.56], [-5.74, 9.01, 19.78], [-2.79, 12.27, 20.39], [-5.74, 11.75, 20.33], [-8.6, 7.17, 20.89], [-2.9, 13.45, 21.61], [-1.52, 10.17, 22.45], [-4.29, 9.9, 22.37], [-5.7, 7.67, 22.13], [-4.34, 13.22, 22.48], [-7.35, 5.54, 22.73], [-2.94, 9.97, 23.4], [-2.7, 8.57, 24.36], [-5.46, 3.76, 23.89], [-3.29, 11.21, 24.54], [-0.0, 6.04, 6.54], [2.87, 5.35, 7.06], [-0.01, 1.01, 7.32], [-0.0, 7.21, 7.76], [1.45, 3.78, 8.62], [-7.2, 11.59, 8.62], [-8.63, 9.29, 8.78], [4.34, 6.94, 8.74], [1.41, 6.94, 8.73], [-0.0, 3.59, 9.49], [-5.75, 9.89, 10.26], [2.88, 5.32, 10.6], [-0.0, 4.79, 10.71], [-8.63, 8.07, 11.15], [0.0, 7.52, 11.29], [-8.63, 10.78, 11.64], [-8.63, 9.26, 12.37], [4.26, 5.88, 13.07], [1.49, 5.88, 13.07], [0.0, 3.57, 13.2], [-10.02, 9.08, 13.34], [-7.24, 9.08, 13.34], [2.88, 5.69, 14.04], [2.88, 4.16, 14.76], [0.0, 7.44, 15.06], [2.88, 6.9, 15.25], [0.0, 2.36, 15.67], [-8.63, 9.63, 15.86], [0.0, 5.1, 16.15], [0.0, 3.57, 16.87], [-10.12, 8.0, 17.58], [-7.14, 8.0, 17.58], [2.88, 5.69, 17.71], [-7.14, 11.2, 17.85], [1.39, 3.39, 17.85], [0.0, 0.0, 18.55], [-5.71, 14.12, 19.35], [-8.64, 9.51, 19.54], [-0.03, 1.22, 19.73], [2.91, 4.45, 20.19], [0.01, 3.9, 20.24], [3.01, 7.2, 20.79], [2.89, 5.63, 21.42], [-7.39, 9.66, 22.36], [1.41, 2.18, 21.92], [-5.84, 15.48, 22.03], [1.39, 5.52, 22.2], [-7.25, 13.12, 22.38], [-8.93, 9.58, 23.08], [-9.46, 8.15, 23.87], [-6.29, 11.42, 24.14], [-8.96, 10.82, 24.24], [-5.76, 6.04, 6.54], [-2.88, 5.35, 7.06], [-0.01, 8.82, 7.32], [-5.76, 7.21, 7.76], [-4.3, 3.78, 8.62], [-1.45, 3.78, 8.62], [2.88, 9.29, 8.78], [-1.41, 6.94, 8.74], [-4.35, 6.94, 8.73], [-0.0, 11.4, 9.49], [0.0, 2.08, 10.26], [-2.87, 5.32, 10.6], [-5.75, 4.79, 10.71], [2.88, 8.07, 11.15], [-5.75, 7.52, 11.29], [-2.88, 2.97, 11.64], [2.88, 9.26, 12.37], [-1.49, 5.88, 13.07], [-4.26, 5.88, 13.07], [0.0, 11.38, 13.2], [1.49, 9.08, 13.34], [-1.49, 1.27, 13.34], [-2.88, 5.69, 14.04], [-2.88, 4.16, 14.76], [-5.75, 7.44, 15.06], [-2.88, 6.9, 15.25], [0.0, 10.17, 15.67], [2.88, 9.63, 15.86], [-5.75, 5.1, 16.15], [0.0, 11.38, 16.87], [1.39, 8.0, 17.58], [4.36, 8.0, 17.58], [-2.88, 5.69, 17.71], [-1.39, 3.39, 17.85], [-4.36, 3.39, 17.85], [0.0, 7.81, 18.55], [-0.01, 6.36, 19.4], [2.93, 9.52, 19.55], [-0.0, 9.06, 19.75], [-2.87, 4.49, 20.2], [-5.78, 3.96, 20.21], [-2.91, 7.24, 20.84], [-2.87, 5.66, 21.43], [-1.54, 2.3, 22.09], [1.64, 9.52, 22.9], [-0.07, 7.74, 21.98], [-4.31, 5.39, 22.29], [-1.46, 5.51, 22.35], [-2.51, 1.92, 23.43], [3.99, 8.39, 24.17], [0.1, 4.06, 23.79], [-2.5, 3.26, 24.49], [-0.1, 4.95, 49.46], [-0.72, 1.8, 48.65], [-7.7, 11.15, 48.67], [-2.56, 4.11, 46.98], [1.97, 5.65, 46.81], [0.99, 2.37, 45.87], [-6.72, 11.48, 44.6], [-1.81, 4.37, 43.76], [1.38, 5.44, 43.5], [-0.16, 2.0, 41.98], [-8.47, 10.89, 41.72], [-3.56, 3.77, 40.87], [0.28, 5.07, 39.57], [-0.8, 1.77, 38.73], [-7.82, 11.11, 38.47], [-2.45, 4.14, 36.95], [2.03, 5.66, 36.68], [0.95, 2.36, 35.84], [-6.72, 11.48, 34.54], [-1.81, 4.37, 33.7], [1.38, 5.44, 33.44], [-0.16, 2.0, 31.92], [-8.47, 10.89, 31.66], [-3.56, 3.77, 30.81], [0.19, 4.89, 29.54], [-0.89, 1.61, 28.75], [-7.44, 11.37, 28.39], [-2.62, 3.84, 26.86], [1.69, 5.47, 26.76], [-9.88, 9.83, 26.27], [-2.02, 10.16, 49.46], [-2.64, 7.01, 48.65], [1.89, 8.55, 48.67], [-4.48, 9.31, 46.98], [0.05, 10.86, 46.81], [-0.93, 7.58, 45.87], [2.86, 8.87, 44.6], [-3.73, 9.57, 43.76], [-0.54, 10.65, 43.5], [-2.08, 7.2, 41.98], [1.12, 8.28, 41.72], [-5.48, 8.98, 40.87], [-1.64, 10.28, 39.57], [-2.71, 6.98, 38.73], [1.76, 8.5, 38.47], [-4.36, 9.35, 36.95], [0.12, 10.87, 36.68], [-0.97, 7.57, 35.84], [2.86, 8.87, 34.54], [-3.73, 9.57, 33.7], [-0.54, 10.65, 33.44], [-2.08, 7.2, 31.92], [1.12, 8.28, 31.66], [-5.48, 8.98, 30.81], [-1.68, 10.28, 29.76], [-2.71, 6.92, 28.74], [1.59, 8.36, 28.52], [-3.75, 9.72, 26.66], [-0.08, 10.71, 27.07], [-0.99, 7.65, 25.97], [-9.69, 7.55, 49.46], [-4.56, 12.21, 48.65], [-5.78, 5.95, 48.67], [-6.4, 14.52, 46.98], [-7.62, 8.25, 46.81], [-2.84, 12.78, 45.87], [-4.81, 6.27, 44.6], [-5.65, 14.78, 43.76], [-8.2, 8.05, 43.5], [-3.99, 12.41, 41.98], [-6.55, 5.68, 41.72], [4.11, 6.38, 40.87], [-9.31, 7.68, 39.57], [-4.63, 12.19, 38.73], [-5.91, 5.9, 38.47], [-6.28, 14.56, 36.95], [-7.55, 8.27, 36.68], [-2.88, 12.78, 35.84], [-4.81, 6.27, 34.54], [-5.65, 14.78, 33.7], [-8.2, 8.05, 33.44], [-3.99, 12.41, 31.92], [-6.55, 5.68, 31.66], [4.11, 6.38, 30.81], [-9.26, 7.79, 29.44], [-4.43, 12.57, 28.44], [-5.96, 5.88, 28.3], [4.36, 7.22, 26.28], [-6.95, 8.52, 26.74], [-8.69, 5.92, 24.96]], "relaxed_positions_A": [[-5.76, 13.85, 6.54], [-2.88, 13.16, 7.06], [-5.76, 8.82, 7.32], [-5.76, 15.02, 7.76], [-4.3, 11.59, 8.62], [-1.45, 11.59, 8.62], [-2.87, 9.29, 8.78], [-7.16, 6.94, 8.74], [-10.1, 6.94, 8.73], [-5.75, 11.4, 9.49], [0.0, 9.89, 10.26], [-2.87, 13.13, 10.6], [-5.75, 12.6, 10.71], [-2.88, 8.07, 11.15], [-5.75, 15.33, 11.29], [-2.88, 10.78, 11.64], [-2.88, 9.26, 12.37], [-7.24, 5.88, 13.07], [-4.26, 13.69, 13.07], [-5.75, 11.38, 13.2], [-4.26, 9.08, 13.34], [-1.49, 9.08, 13.34], [-2.88, 13.5, 14.04], [-2.88, 11.97, 14.76], [-5.75, 15.25, 15.06], [-8.63, 6.9, 15.25], [-5.75, 10.17, 15.67], [-2.88, 9.63, 15.86], [-5.75, 12.91, 16.15], [-5.75, 11.38, 16.87], [-4.36, 8.0, 17.58], [-1.39, 8.0, 17.58], [-2.88, 13.5, 17.71], [-1.39, 11.2, 17.85], [-4.36, 11.2, 17.85], [-5.75, 7.81, 18.55], [-5.75, 6.28, 19.25], [-2.91, 9.57, 19.63], [-5.74, 8.99, 19.78], [-2.78, 12.29, 20.31], [-5.73, 11.74, 20.48], [-8.6, 7.18, 20.77], [-2.9, 13.49, 21.53], [-1.46, 10.25, 22.36], [-4.16, 9.89, 22.16], [-5.68, 7.73, 22.24], [-4.35, 13.24, 22.37], [-7.33, 5.56, 22.62], [-2.89, 9.99, 23.29], [-2.62, 8.56, 24.17], [-5.44, 3.85, 23.92], [-3.32, 11.18, 24.43], [-0.0, 6.04, 6.54], [2.87, 5.35, 7.06], [-0.01, 1.01, 7.32], [-0.0, 7.21, 7.76], [1.45, 3.78, 8.62], [-7.2, 11.59, 8.62], [-8.63, 9.29, 8.78], [4.34, 6.94, 8.74], [1.41, 6.94, 8.73], [-0.0, 3.59, 9.49], [-5.75, 9.89, 10.26], [2.88, 5.32, 10.6], [-0.0, 4.79, 10.71], [-8.63, 8.07, 11.15], [0.0, 7.52, 11.29], [-8.63, 10.78, 11.64], [-8.63, 9.26, 12.37], [4.26, 5.88, 13.07], [1.49, 5.88, 13.07], [0.0, 3.57, 13.2], [-10.02, 9.08, 13.34], [-7.24, 9.08, 13.34], [2.88, 5.69, 14.04], [2.88, 4.16, 14.76], [0.0, 7.44, 15.06], [2.88, 6.9, 15.25], [0.0, 2.36, 15.67], [-8.63, 9.63, 15.86], [0.0, 5.1, 16.15], [0.0, 3.57, 16.87], [-10.12, 8.0, 17.58], [-7.14, 8.0, 17.58], [2.88, 5.69, 17.71], [-7.14, 11.2, 17.85], [1.39, 3.39, 17.85], [0.0, 0.0, 18.55], [-5.72, 14.1, 19.28], [-8.62, 9.52, 19.59], [-0.03, 1.21, 19.72], [2.92, 4.45, 20.16], [0.01, 3.91, 20.31], [3.02, 7.17, 20.7], [2.89, 5.63, 21.38], [-7.39, 9.72, 22.32], [1.44, 2.16, 21.86], [-5.85, 15.49, 22.05], [1.39, 5.53, 22.14], [-7.26, 13.13, 22.35], [-8.92, 9.57, 23.05], [-9.44, 8.13, 23.79], [-6.47, 11.51, 24.4], [-9.03, 10.79, 24.22], [-5.76, 6.04, 6.54], [-2.88, 5.35, 7.06], [-0.01, 8.82, 7.32], [-5.76, 7.21, 7.76], [-4.3, 3.78, 8.62], [-1.45, 3.78, 8.62], [2.88, 9.29, 8.78], [-1.41, 6.94, 8.74], [-4.35, 6.94, 8.73], [-0.0, 11.4, 9.49], [0.0, 2.08, 10.26], [-2.87, 5.32, 10.6], [-5.75, 4.79, 10.71], [2.88, 8.07, 11.15], [-5.75, 7.52, 11.29], [-2.88, 2.97, 11.64], [2.88, 9.26, 12.37], [-1.49, 5.88, 13.07], [-4.26, 5.88, 13.07], [0.0, 11.38, 13.2], [1.49, 9.08, 13.34], [-1.49, 1.27, 13.34], [-2.88, 5.69, 14.04], [-2.88, 4.16, 14.76], [-5.75, 7.44, 15.06], [-2.88, 6.9, 15.25], [0.0, 10.17, 15.67], [2.88, 9.63, 15.86], [-5.75, 5.1, 16.15], [0.0, 11.38, 16.87], [1.39, 8.0, 17.58], [4.36, 8.0, 17.58], [-2.88, 5.69, 17.71], [-1.39, 3.39, 17.85], [-4.36, 3.39, 17.85], [0.0, 7.81, 18.55], [0.01, 6.31, 19.3], [2.91, 9.54, 19.64], [0.0, 9.03, 19.75], [-2.88, 4.48, 20.15], [-5.79, 3.97, 20.33], [-2.84, 7.22, 20.69], [-2.85, 5.67, 21.37], [-1.48, 2.36, 22.01], [1.66, 9.72, 22.55], [-0.08, 7.78, 22.07], [-4.29, 5.45, 22.22], [-1.44, 5.51, 22.27], [-2.56, 2.02, 23.28], [3.8, 8.42, 23.99], [0.1, 4.12, 23.86], [-2.57, 3.31, 24.38], [-0.13, 4.98, 49.4], [-0.75, 1.83, 48.59], [-7.72, 11.18, 48.6], [-2.59, 4.14, 46.92], [1.94, 5.68, 46.75], [0.97, 2.4, 45.81], [-6.75, 11.51, 44.54], [-1.84, 4.4, 43.7], [1.36, 5.48, 43.44], [-0.18, 2.03, 41.92], [-8.5, 10.92, 41.66], [-3.58, 3.81, 40.81], [0.25, 5.1, 39.51], [-0.82, 1.81, 38.67], [-7.85, 11.14, 38.41], [-2.47, 4.18, 36.89], [2.01, 5.69, 36.62], [0.93, 2.39, 35.78], [-6.75, 11.51, 34.48], [-1.84, 4.4, 33.64], [1.36, 5.48, 33.37], [-0.18, 2.03, 31.86], [-8.5, 10.92, 31.6], [-3.58, 3.81, 30.75], [0.17, 4.9, 29.52], [-0.92, 1.61, 28.66], [-7.45, 11.41, 28.37], [-2.6, 3.87, 26.83], [1.61, 5.45, 26.64], [-9.9, 9.7, 26.24], [-2.05, 10.19, 49.4], [-2.67, 7.04, 48.59], [1.86, 8.58, 48.6], [-4.5, 9.34, 46.92], [0.03, 10.89, 46.75], [-0.95, 7.61, 45.81], [2.84, 8.91, 44.54], [-3.75, 9.6, 43.7], [-0.56, 10.68, 43.44], [-2.1, 7.23, 41.92], [1.09, 8.31, 41.66], [-5.5, 9.01, 40.81], [-1.66, 10.31, 39.51], [-2.74, 7.01, 38.67], [1.74, 8.53, 38.41], [-4.39, 9.38, 36.89], [0.09, 10.9, 36.62], [-0.99, 7.6, 35.78], [2.84, 8.91, 34.48], [-3.75, 9.6, 33.64], [-0.56, 10.68, 33.37], [-2.1, 7.23, 31.86], [1.09, 8.31, 31.6], [-5.5, 9.01, 30.75], [-1.67, 10.32, 29.74], [-2.69, 6.9, 28.66], [1.54, 8.36, 28.5], [-3.7, 9.75, 26.62], [-0.07, 10.71, 26.99], [-0.99, 7.64, 25.96], [-9.72, 7.58, 49.4], [-4.58, 12.24, 48.59], [-5.81, 5.98, 48.6], [-6.42, 14.55, 46.92], [-7.64, 8.28, 46.75], [-2.87, 12.81, 45.81], [-4.83, 6.3, 44.54], [-5.67, 14.81, 43.7], [-8.23, 8.08, 43.44], [-4.02, 12.44, 41.92], [-6.58, 5.71, 41.66], [4.08, 6.41, 40.81], [-9.33, 7.71, 39.51], [-4.66, 12.22, 38.67], [-5.93, 5.93, 38.41], [-6.3, 14.59, 36.89], [-7.58, 8.3, 36.62], [-2.91, 12.81, 35.78], [-4.83, 6.3, 34.48], [-5.67, 14.81, 33.64], [-8.23, 8.08, 33.37], [-4.02, 12.44, 31.86], [-6.58, 5.71, 31.6], [4.08, 6.41, 30.75], [-9.27, 7.8, 29.46], [-4.41, 12.66, 28.27], [-5.93, 5.92, 28.24], [4.18, 7.34, 26.15], [-6.9, 8.61, 26.67], [-8.72, 5.88, 25.02]], "largest_force_eV_per_A": 0.074}, "notes_on_the_results": {"warnings": ["The joined cell has rearranged, moving an atom of Sr in Sr₂Sn by 1.3 Å, and another search could end elsewhere."]}, "run_times": ["structure search with the learned potential PET-MAD and D3 (246 atoms): 752 s on 16 vCPUs (AMD EPYC).", "r²SCAN+rVV10 potentials and edges of a bulk crystal in our DFT code, 2 runs (12 to 13 atoms): 5 to 8 s each on 16 vCPUs (AMD EPYC).", "HSE06 band edges of a bulk crystal in our DFT code, 2 runs (12 to 13 atoms): 15 s each on 16 vCPUs (AMD EPYC, Intel Xeon).", "r²SCAN+rVV10 relaxation of a slab in our DFT code (246 atoms): 2,456 s on 60 vCPUs (Intel Xeon).", "r²SCAN+rVV10 single point of a slab in our DFT code, 3 runs (90 to 246 atoms): 83 to 551 s each on 16 vCPUs (AMD EPYC, Intel Xeon).", "r²SCAN+rVV10 relaxation of a slab in our DFT code, 2 runs (90 to 156 atoms): 161 to 162 s each on 16 vCPUs (AMD EPYC).", "r²SCAN+rVV10 relaxation of a slab in our DFT code, with no result as it stopped with an error, 2 runs: 399 to 693 s each on 16 vCPUs (AMD EPYC, Intel Xeon)."]}